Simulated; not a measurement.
{"material": "C2/m NbTe₂(20-1) on F-43m SiC(110)", "family": "metals on semiconductors and insulators", "design": {"substrate": "SiC", "film": "NbTe2", "fit": 1}, "method": "One abrupt interface between two stoichiometric slabs in vacuum, at 0 K, with the film strained to the substrate. Indices are on the axes of each space group's standard setting. Each crystal was relaxed beforehand in r²SCAN+rVV10 in VASP. The learned potential PET-MAD ranked its faces and endings, and with D3 chose the arrangement, and but for magnetic metals and some other magnets set the film's thinning and inner displacements and each slab's far face, which DFT holds as they are. r²SCAN+rVV10 in our DFT code (PAW, 480 eV, dipole correction) relaxed up to 6 Å on each side of the interface, and the same atoms of each slab alone, for up to three pairs of endings. The values are those of the pair with the highest work of separation less the cost of its two cuts, which is the potential's less what the bare slabs gain in DFT. Band edges are those of the unstrained bulk crystals in HSE06, plus any spin–orbit shift from r²SCAN in VASP, lined up by the atoms' potentials in each slab's middle, and followed to the interface along any field there.", "check_against_measurements": {"summary": "The barriers were compared with published measurements on 249 pairs, whatever face was measured and with a pair's two barriers related by its measured gap, and were 0.45 eV off for electrons and 0.53 for holes (root mean square), with the largest misses on wide gaps. Their differences between two substrates under one metal beat predicting none, though for electrons only narrowly without the gaps of over 5 eV, but those between two metals on one substrate didn't: they were 0.44 eV off against 0.38, though 70% of those measured at 0.2 eV or more had the right sign. The works were compared with those of 62 pairs, mostly from liquid drops on ceramics or glass and then raised by 28% (the median by which the solid metals' calculated surface energies exceed their liquids' measured surface tensions), and were 0.76 J/m² too high on average, most of all on nitrides, SiC and diamond, and their differences were worse than predicting none (1.04 against 0.54 J/m²). The dipole is unchecked. Where two metals' barriers were calculated to differ by 0.65 eV or more, the measured difference was typically a third of that, so a ranking of metals is the calculation's, and may not hold in real contacts. The 25 electron barriers that were calculated at 0.6 eV or less, with 1.5 eV or more for holes, were 0.5 eV too low on average. About a fifth of the library was added after this comparison: most of its magnets, ordered alloys and semimetals, every crystal of over 24 atoms, and those with Pr, Nd or a noble gas. Eleven electron barriers with those metals, seven of them Cr's, were then 0.77 eV off, or 0.43 without Cr on BN, which was 2.2 eV too low. Three more were stopped unfinished.", "properties": {"electron barrier": {"bar": "missed, with an error in a change of substrate of 0.63 eV, against a bar of 0.40 and 1.31 for predicting no change", "least_change_taken_as_resolved": "0.65 eV"}, "hole barrier": {"bar": "missed, with an error in a change of substrate of 0.80 eV, against a bar of 0.40 and 1.71 for predicting no change", "least_change_taken_as_resolved": "0.8 eV"}}, "failed": {"a barrier's change between two metals on one substrate": "an error of 0.44 eV, against a bar of 0.40 and 0.38 for predicting no change", "work of separation": "an error in a change of 1.04 J/m², against a bar of 0.45 and 0.54 for predicting no change"}}, "known_limit": "Against measurements of liquid metals on crystals with a gap, this method's works of separation did worse than predicting no change. They are those of ideal, clean faces, and can be many times the measured ones, above all on diamond, SiC and nitrides. Our DFT code often warns that a k-mesh, which is shifted off Γ, lacks the crystal's symmetry. For 107 bulk crystals with that warning, the HSE06 gaps were within 0.1 eV of VASP's. Its effect on the slabs is untested.", "warnings": ["Nothing tests how far the two crystals would react in time, or whether this interface could be grown. Other faces, endings or oxygen contents can give very different values."], "caution": "Some of these results are doubtful; see the notes after them.", "substrate": {"formula": "SiC", "space_group": "F-43m", "lattice_lengths_A": [4.35, 4.35, 4.35], "face": "(110)", "cells_in_the_ending": 1, "outer_planes_before_relaxing": "SiC, SiC at 1.5 Å", "on_the_relaxed_bare_face": "each element's outermost atom lies at a depth of 0.0 Å for C and 0.2 Å for Si", "hse06_gap_eV": 2.22, "r2scan_rvv10_gap_without_spin_orbit_coupling_eV": 1.68, "spin_orbit_coupling_included": false, "bare_ionisation_energy_eV": 6.72, "bare_electron_affinity_eV": 4.49}, "film": {"formula": "NbTe2", "space_group": "C2/m", "lattice_lengths_A": [14.805, 3.678, 9.427], "face": "(20-1)", "cells_in_the_ending": 1, "outer_planes_before_relaxing": "Te₂, Te at 0.6 Å, Nb₃ at 2.0 Å", "on_the_relaxed_bare_face": "each element's outermost atom lies at a depth of 0.0 Å for Te and 2.0 Å for Nb", "note": "The lattice lengths are the unstrained crystal's, and the bare levels the strained film's.", "bare_work_function_eV": 4.95}, "fit": "3 cells of NbTe₂(20-1) on 8 of SiC(110), with [1-12] along [3-3-2], in 107.1 Å² and 246 atoms; the film is strained by +3.2% and −3.4% in the plane and +0.7% along its normal", "values": {"electron_barrier_eV": 0.5, "hole_barrier_eV": 1.72, "work_of_separation_J_per_m2": 0.56, "shortest_distance_across_A": 2.26, "interface_dipole_eV": -0.05}, "standard_errors": {}, "definitions": {"electron_barrier_eV": "The substrate's conduction edge less the Fermi level.", "hole_barrier_eV": "The Fermi level less the substrate's valence edge.", "work_of_separation_J_per_m2": "The energy to part the interface into two relaxed slabs, with the film still strained.", "shortest_distance_across_A": "The shortest distance between an atom of the substrate and one of the film.", "interface_dipole_eV": "How far joining raises the film's levels against the substrate's, from where a common vacuum level puts them."}, "search": ["the learned potential PET-MAD, with D3's dispersion, relaxed 32 placings, and has a work of separation of 0.53 J/m² for this one", "SiC ends, before relaxing and in one cell of its face, in SiC, SiC at 1.5 Å", "NbTe₂ ends, before relaxing and in one cell of its face, in Te₂, Te at 0.6 Å, Nb₃ at 2.0 Å"], "other_endings": [], "bonding": "shortest distance across 2.26 Å (Te–C, the film's atom first); contacts within 1.17 times their covalent radii and 0.7 Å of both atoms' shortest: Te–C 1.9 per nm² at 2.26–2.36 Å, Te–Si 6.5 per nm² at 2.58–2.82 Å", "structure": {"cell_A": [[-9.228, -4.35, 0.0], [6.152, -8.701, 0.0], [0.0, 0.0, 43.2]], "symbols": "Si C Si C Si C Si C Si C Si C Si C Si C Si C Si C Si C Si C Si C Si C Si C Si C Si C Si C Si C Si C Si C Si C Si C Si C Si C Si C Si C Si C Si C Si C Si C Si C Si C Si C Si C Si C Si C Si C Si C Si C Si C Si C Si C Si C Si C Si C Si C Si C Si C Si C Si C Si C Si C Si C Si C Si C Si C Si C Si C Si C Si C Si C Si C Si C Si C Si C Si C Si C Si C Si C Si C Si C Si C Si C Si C Si C Si C Si C Si C Si C Si C Si C Si C Si C Si C Si C Si C Si C Si C Si C Si C Si C Si C Si C Si C Si C Te Te Te Nb Nb Nb Te Te Te Te Te Te Nb Nb Nb Te Te Te Te Te Te Nb Nb Nb Te Te Te Te Te Te Nb Nb Nb Te Te Te Te Te Te Nb Nb Nb Te Te Te Te Te Te Nb Nb Nb Te Te Te", "substrate_atoms": 192, "positions_from_the_learned_potential_A": [[-4.62, -2.4, 6.91], [-6.15, -3.22, 6.67], [-6.15, -4.35, 8.14], [1.54, -9.76, 8.18], [-4.62, -2.18, 9.75], [-6.15, -3.27, 9.73], [-6.15, -4.35, 11.27], [1.54, -9.78, 11.27], [-4.61, -2.18, 12.8], [-6.15, -3.26, 12.8], [-6.15, -4.35, 14.34], [1.54, -9.79, 14.34], [-4.61, -2.18, 15.88], [-6.15, -3.26, 15.88], [-6.15, -4.35, 17.42], [1.54, -9.79, 17.42], [1.54, -10.87, 18.97], [-6.15, -3.26, 18.97], [-6.15, -4.33, 20.51], [1.54, -9.8, 20.53], [1.54, -10.85, 22.14], [-6.15, -3.22, 22.13], [-6.13, -4.57, 23.46], [1.53, -9.65, 23.59], [-1.54, -6.75, 6.91], [-3.08, -7.57, 6.67], [-3.08, -8.7, 8.14], [-1.54, -5.41, 8.18], [-1.54, -6.53, 9.75], [-3.08, -7.62, 9.73], [-3.08, -8.7, 11.27], [-1.54, -5.43, 11.27], [-1.54, -6.53, 12.8], [-3.08, -7.61, 12.8], [-3.08, -8.7, 14.34], [-1.54, -5.44, 14.34], [-1.54, -6.53, 15.88], [-3.08, -7.61, 15.88], [-3.08, -8.7, 17.42], [-1.54, -5.44, 17.42], [-1.54, -6.53, 18.94], [-3.08, -7.61, 18.95], [-3.08, -8.71, 20.47], [-1.54, -5.44, 20.46], [-1.54, -6.54, 22.0], [-3.08, -7.6, 22.0], [-3.15, -8.72, 23.46], [-1.51, -5.47, 23.47], [-1.54, -2.4, 6.91], [-3.08, -3.22, 6.67], [-3.08, -4.35, 8.14], [-1.54, -1.06, 8.18], [-1.54, -2.18, 9.75], [-3.08, -3.27, 9.73], [-3.08, -4.35, 11.27], [-1.54, -1.08, 11.27], [-1.54, -2.18, 12.8], [-3.08, -3.26, 12.8], [-3.08, -4.35, 14.34], [-1.54, -1.09, 14.34], [-1.54, -2.18, 15.88], [-3.08, -3.26, 15.88], [-3.08, -4.35, 17.42], [-1.54, -1.09, 17.42], [-1.53, -2.17, 18.95], [-3.07, -3.26, 18.96], [-3.08, -4.34, 20.5], [-1.53, -1.09, 20.49], [-1.55, -2.18, 22.06], [-3.09, -3.25, 22.09], [-3.02, -4.53, 23.49], [-1.56, -1.06, 23.49], [1.53, -6.75, 6.91], [-0.0, -7.57, 6.67], [-0.0, -8.7, 8.14], [1.54, -5.41, 8.18], [1.54, -6.53, 9.75], [-0.0, -7.62, 9.73], [-0.0, -8.7, 11.27], [1.54, -5.43, 11.27], [1.54, -6.53, 12.8], [0.0, -7.61, 12.8], [0.0, -8.7, 14.34], [1.54, -5.44, 14.34], [1.54, -6.53, 15.88], [0.0, -7.61, 15.88], [0.0, -8.7, 17.42], [1.54, -5.44, 17.42], [1.54, -6.54, 18.94], [-0.0, -7.62, 18.96], [0.0, -8.72, 20.5], [1.53, -5.45, 20.45], [1.54, -6.56, 21.99], [-0.01, -7.61, 22.02], [0.02, -8.65, 23.6], [1.53, -5.46, 23.42], [1.53, -2.4, 6.91], [-0.0, -3.22, 6.67], [-0.0, -4.35, 8.14], [-7.69, -5.41, 8.18], [1.54, -2.18, 9.75], [-0.0, -3.27, 9.73], [-0.0, -4.35, 11.27], [-7.69, -5.43, 11.27], [-7.69, -6.53, 12.8], [0.0, -3.26, 12.8], [0.0, -4.35, 14.34], [-7.69, -5.44, 14.34], [1.54, -2.18, 15.88], [0.0, -3.26, 15.88], [0.0, -4.35, 17.42], [-7.69, -5.44, 17.42], [-7.69, -6.51, 18.95], [0.0, -3.25, 18.94], [-0.0, -4.36, 20.45], [-7.69, -5.42, 20.48], [1.53, -2.18, 22.02], [-0.01, -3.25, 22.01], [0.0, -4.62, 23.25], [-7.67, -5.45, 23.46], [-1.54, -11.1, 6.91], [-3.08, -11.92, 6.67], [-3.08, -13.05, 8.14], [-1.54, -9.76, 8.18], [-1.54, -10.88, 9.75], [-3.08, -11.97, 9.73], [-3.08, -13.05, 11.27], [-1.54, -9.78, 11.27], [-1.54, -10.88, 12.8], [-3.08, -11.96, 12.8], [-9.23, -4.35, 14.34], [-1.54, -9.79, 14.34], [-1.54, -10.88, 15.88], [-3.08, -11.96, 15.88], [0.0, -0.0, 17.42], [-1.54, -9.79, 17.42], [-1.54, -10.88, 18.97], [-3.08, -11.96, 18.96], [-3.07, -13.04, 20.5], [-1.54, -9.8, 20.53], [-1.53, -10.85, 22.12], [-3.07, -11.92, 22.1], [0.02, -0.23, 23.43], [-1.56, -9.63, 23.6], [4.61, -6.75, 6.91], [3.07, -7.57, 6.67], [3.08, -8.7, 8.14], [-4.62, -9.76, 8.18], [4.61, -6.53, 9.75], [3.07, -7.62, 9.73], [3.08, -8.7, 11.27], [-4.62, -9.78, 11.27], [-4.61, -10.88, 12.8], [3.08, -7.61, 12.8], [3.08, -8.7, 14.34], [-4.61, -9.79, 14.34], [-4.61, -10.88, 15.88], [3.08, -7.61, 15.88], [3.08, -8.7, 17.42], [-4.61, -9.79, 17.42], [4.61, -6.53, 18.95], [3.08, -7.62, 18.95], [3.09, -8.72, 20.48], [-4.62, -9.8, 20.48], [-4.62, -10.87, 22.04], [3.09, -7.6, 22.01], [3.11, -8.8, 23.44], [-4.66, -9.7, 23.46], [-4.62, -6.75, 6.91], [-6.15, -7.57, 6.67], [-6.15, -8.7, 8.14], [-4.62, -5.41, 8.18], [-4.62, -6.53, 9.75], [-6.15, -7.62, 9.73], [-6.15, -8.7, 11.27], [-4.62, -5.43, 11.27], [-4.61, -6.53, 12.8], [-6.15, -7.61, 12.8], [-6.15, -8.7, 14.34], [-4.61, -5.44, 14.34], [-4.61, -6.53, 15.88], [-6.15, -7.61, 15.88], [-6.15, -8.7, 17.42], [-4.61, -5.44, 17.42], [-4.62, -6.52, 18.95], [-6.15, -7.61, 18.95], [3.07, -4.36, 20.46], [-4.62, -5.42, 20.48], [-4.61, -6.52, 22.02], [-6.16, -7.58, 21.99], [3.0, -4.47, 23.37], [-4.56, -5.45, 23.49], [-3.73, -11.87, 36.53], [-2.22, -2.1, 36.49], [0.09, -11.34, 36.01], [-8.24, -4.18, 34.59], [3.78, -8.73, 34.55], [-3.69, -3.14, 34.5], [-5.86, -4.68, 33.12], [-0.5, -0.89, 32.63], [2.06, -9.95, 32.58], [0.17, -11.24, 29.89], [-3.48, -11.6, 29.86], [-2.05, -2.07, 29.22], [-4.3, -3.55, 28.01], [-5.5, -6.87, 27.73], [4.22, -8.22, 27.91], [2.16, -9.89, 26.58], [-5.86, -4.52, 26.14], [-0.21, -0.62, 26.15], [-5.78, -8.97, 36.53], [1.88, -7.9, 36.49], [-1.96, -8.44, 36.01], [-4.14, -9.98, 34.59], [1.73, -5.83, 34.55], [0.41, -8.94, 34.5], [-1.76, -10.48, 33.12], [3.6, -6.69, 32.63], [0.01, -7.05, 32.58], [-1.96, -8.44, 29.76], [-5.52, -8.86, 29.65], [1.82, -7.84, 29.24], [-0.31, -9.37, 27.85], [-7.76, -3.67, 28.0], [2.29, -5.52, 27.6], [0.06, -7.19, 26.01], [-1.72, -10.49, 25.87], [3.78, -6.7, 25.71], [-7.83, -6.07, 36.53], [-0.17, -5.0, 36.49], [-4.01, -5.54, 36.01], [-6.19, -7.08, 34.59], [-0.32, -2.93, 34.55], [-1.64, -6.04, 34.5], [-3.81, -7.58, 33.12], [1.55, -3.79, 32.63], [-2.04, -4.15, 32.58], [-3.85, -5.6, 29.72], [-7.49, -5.96, 29.64], [-0.1, -5.11, 29.08], [-2.19, -6.64, 27.73], [-3.6, -9.64, 27.72], [0.32, -2.78, 27.69], [-2.08, -4.08, 26.29], [-3.66, -7.5, 25.73], [2.05, -3.5, 25.74]], "relaxed_positions_A": [[-4.62, -2.4, 6.91], [-6.15, -3.22, 6.67], [-6.15, -4.35, 8.14], [1.54, -9.76, 8.18], [-4.62, -2.18, 9.75], [-6.15, -3.27, 9.73], [-6.15, -4.35, 11.27], [1.54, -9.78, 11.27], [-4.61, -2.18, 12.8], [-6.15, -3.26, 12.8], [-6.15, -4.35, 14.34], [1.54, -9.79, 14.34], [-4.61, -2.18, 15.88], [-6.15, -3.26, 15.88], [-6.15, -4.35, 17.42], [1.54, -9.79, 17.42], [1.55, -10.87, 18.98], [-6.15, -3.25, 18.98], [-6.15, -4.33, 20.53], [1.54, -9.8, 20.55], [1.55, -10.83, 22.18], [-6.14, -3.22, 22.16], [-6.12, -4.57, 23.48], [1.55, -9.62, 23.68], [-1.54, -6.75, 6.91], [-3.08, -7.57, 6.67], [-3.08, -8.7, 8.14], [-1.54, -5.41, 8.18], [-1.54, -6.53, 9.75], [-3.08, -7.62, 9.73], [-3.08, -8.7, 11.27], [-1.54, -5.43, 11.27], [-1.54, -6.53, 12.8], [-3.08, -7.61, 12.8], [-3.08, -8.7, 14.34], [-1.54, -5.44, 14.34], [-1.54, -6.53, 15.88], [-3.08, -7.61, 15.88], [-3.08, -8.7, 17.42], [-1.54, -5.44, 17.42], [-1.54, -6.53, 18.95], [-3.08, -7.62, 18.96], [-3.08, -8.72, 20.48], [-1.55, -5.45, 20.47], [-1.54, -6.55, 22.02], [-3.09, -7.62, 22.01], [-3.17, -8.7, 23.5], [-1.51, -5.47, 23.46], [-1.54, -2.4, 6.91], [-3.08, -3.22, 6.67], [-3.08, -4.35, 8.14], [-1.54, -1.06, 8.18], [-1.54, -2.18, 9.75], [-3.08, -3.27, 9.73], [-3.08, -4.35, 11.27], [-1.54, -1.08, 11.27], [-1.54, -2.18, 12.8], [-3.08, -3.26, 12.8], [-3.08, -4.35, 14.34], [-1.54, -1.09, 14.34], [-1.54, -2.18, 15.88], [-3.08, -3.26, 15.88], [-3.08, -4.35, 17.42], [-1.54, -1.09, 17.42], [-1.53, -2.16, 18.96], [-3.07, -3.26, 18.97], [-3.08, -4.34, 20.52], [-1.53, -1.09, 20.5], [-1.56, -2.17, 22.08], [-3.09, -3.24, 22.1], [-3.01, -4.51, 23.51], [-1.56, -1.07, 23.52], [1.53, -6.75, 6.91], [-0.0, -7.57, 6.67], [-0.0, -8.7, 8.14], [1.54, -5.41, 8.18], [1.54, -6.53, 9.75], [-0.0, -7.62, 9.73], [-0.0, -8.7, 11.27], [1.54, -5.43, 11.27], [1.54, -6.53, 12.8], [0.0, -7.61, 12.8], [0.0, -8.7, 14.34], [1.54, -5.44, 14.34], [1.54, -6.53, 15.88], [0.0, -7.61, 15.88], [0.0, -8.7, 17.42], [1.54, -5.44, 17.42], [1.53, -6.54, 18.94], [-0.0, -7.63, 18.96], [0.01, -8.72, 20.51], [1.53, -5.45, 20.45], [1.53, -6.54, 21.99], [-0.0, -7.62, 22.02], [0.04, -8.58, 23.63], [1.52, -5.44, 23.42], [1.53, -2.4, 6.91], [-0.0, -3.22, 6.67], [-0.0, -4.35, 8.14], [-7.69, -5.41, 8.18], [1.54, -2.18, 9.75], [-0.0, -3.27, 9.73], [-0.0, -4.35, 11.27], [-7.69, -5.43, 11.27], [-7.69, -6.53, 12.8], [0.0, -3.26, 12.8], [0.0, -4.35, 14.34], [-7.69, -5.44, 14.34], [1.54, -2.18, 15.88], [0.0, -3.26, 15.88], [0.0, -4.35, 17.42], [-7.69, -5.44, 17.42], [-7.69, -6.51, 18.95], [0.0, -3.25, 18.95], [-0.01, -4.36, 20.46], [-7.68, -5.42, 20.48], [1.54, -2.18, 22.01], [-0.01, -3.23, 22.01], [-0.01, -4.58, 23.26], [-7.66, -5.47, 23.48], [-1.54, -11.1, 6.91], [-3.08, -11.92, 6.67], [-3.08, -13.05, 8.14], [-1.54, -9.76, 8.18], [-1.54, -10.88, 9.75], [-3.08, -11.97, 9.73], [-3.08, -13.05, 11.27], [-1.54, -9.78, 11.27], [-1.54, -10.88, 12.8], [-3.08, -11.96, 12.8], [-9.23, -4.35, 14.34], [-1.54, -9.79, 14.34], [-1.54, -10.88, 15.88], [-3.08, -11.96, 15.88], [0.0, 0.0, 17.42], [-1.54, -9.79, 17.42], [-1.54, -10.88, 18.98], [-3.08, -11.96, 18.98], [-3.07, -13.05, 20.52], [-1.54, -9.81, 20.55], [-1.53, -10.86, 22.14], [-3.07, -11.93, 22.14], [0.02, -0.23, 23.49], [-1.56, -9.61, 23.66], [4.61, -6.75, 6.91], [3.07, -7.57, 6.67], [3.08, -8.7, 8.14], [-4.62, -9.76, 8.18], [4.61, -6.53, 9.75], [3.07, -7.62, 9.73], [3.08, -8.7, 11.27], [-4.62, -9.78, 11.27], [-4.61, -10.88, 12.8], [3.08, -7.61, 12.8], [3.08, -8.7, 14.34], [-4.61, -9.79, 14.34], [-4.61, -10.88, 15.88], [3.08, -7.61, 15.88], [3.08, -8.7, 17.42], [-4.61, -9.79, 17.42], [4.61, -6.53, 18.95], [3.07, -7.62, 18.95], [3.08, -8.71, 20.49], [-4.61, -9.8, 20.49], [-4.63, -10.88, 22.03], [3.08, -7.6, 22.0], [3.14, -8.72, 23.49], [-4.7, -9.74, 23.55], [-4.62, -6.75, 6.91], [-6.15, -7.57, 6.67], [-6.15, -8.7, 8.14], [-4.62, -5.41, 8.18], [-4.62, -6.53, 9.75], [-6.15, -7.62, 9.73], [-6.15, -8.7, 11.27], [-4.62, -5.43, 11.27], [-4.61, -6.53, 12.8], [-6.15, -7.61, 12.8], [-6.15, -8.7, 14.34], [-4.61, -5.44, 14.34], [-4.61, -6.53, 15.88], [-6.15, -7.61, 15.88], [-6.15, -8.7, 17.42], [-4.61, -5.44, 17.42], [-4.62, -6.52, 18.96], [-6.15, -7.61, 18.95], [3.07, -4.36, 20.46], [-4.62, -5.43, 20.49], [-4.6, -6.52, 22.02], [-6.14, -7.59, 21.97], [2.96, -4.41, 23.37], [-4.55, -5.46, 23.51], [-3.57, -11.62, 36.5], [-2.06, -1.85, 36.46], [0.24, -11.09, 35.98], [-8.08, -3.93, 34.56], [3.94, -8.48, 34.53], [-3.54, -2.89, 34.48], [-5.71, -4.43, 33.1], [-0.35, -0.64, 32.6], [2.21, -9.7, 32.55], [0.2, -11.1, 29.87], [-3.45, -11.45, 29.8], [-1.98, -1.85, 28.99], [-4.25, -3.36, 27.93], [-5.34, -6.76, 27.68], [4.24, -7.9, 27.73], [2.17, -9.75, 26.39], [-5.84, -4.39, 26.11], [-0.14, -0.47, 26.14], [-5.62, -8.72, 36.5], [2.04, -7.65, 36.46], [-1.81, -8.19, 35.98], [-3.98, -9.73, 34.56], [1.89, -5.58, 34.53], [0.56, -8.69, 34.48], [-1.6, -10.23, 33.1], [3.76, -6.44, 32.6], [0.16, -6.8, 32.55], [-1.87, -8.2, 29.71], [-5.53, -8.7, 29.61], [1.9, -7.72, 29.16], [-0.21, -9.25, 27.81], [-7.73, -3.28, 27.89], [2.41, -5.46, 27.49], [0.07, -7.06, 25.97], [-1.71, -10.25, 25.82], [3.71, -6.68, 25.35], [-7.67, -5.82, 36.5], [-0.01, -4.75, 36.46], [-3.86, -5.29, 35.98], [-6.03, -6.83, 34.56], [-0.16, -2.68, 34.53], [-1.49, -5.79, 34.48], [-3.65, -7.33, 33.1], [1.71, -3.54, 32.6], [-1.89, -3.9, 32.55], [-3.86, -5.4, 29.71], [-7.43, -5.72, 29.45], [-0.03, -4.98, 29.0], [-2.22, -6.33, 27.66], [-3.5, -9.42, 27.76], [0.44, -2.74, 27.61], [-2.12, -3.94, 26.1], [-3.6, -7.36, 25.66], [2.2, -3.38, 25.67]], "largest_force_eV_per_A": 0.044}, "notes_on_the_results": {"warnings": ["Alone, the slab of SiC has states deep in its gap, as a face that isn't fully reconstructed does. Its bare levels, the dipole and the work may therefore be far from a real surface's, and so may the line-up where the crystals hardly bond."]}, "run_times": ["structure search with the learned potential PET-MAD and D3 (246 atoms): 659 s on 16 vCPUs (AMD EPYC).", "r²SCAN+rVV10 potentials and edges of a bulk crystal in our DFT code (2 atoms): 6 s on 16 vCPUs (Intel Xeon).", "HSE06 band edges of a bulk crystal in our DFT code (2 atoms): 8 s on 16 vCPUs (Intel Xeon).", "r²SCAN+rVV10 relaxation of a slab in our DFT code, 4 runs (54 to 246 atoms): 85 to 3,670 s each on 16 vCPUs (AMD EPYC, Intel Xeon).", "r²SCAN+rVV10 single point of a slab in our DFT code (246 atoms): 265 s on 60 vCPUs (Intel Xeon).", "r²SCAN+rVV10 single point of a slab in our DFT code, 2 runs (54 to 192 atoms): 169 to 230 s each on 16 vCPUs (Intel Xeon)."]}